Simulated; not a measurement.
{"series": "Ordered monolayers: R = ethyl; bare GaN(10-10); 4.06 molecules per nm²", "what_changes": "the head", "about": "These values are gathered from the members' own records, and the series may have further members that aren't given here. A pair of members is compared in the methods that have both. The methods disagree on it if two put it in opposite orders, each by more than any stated margin, and it's otherwise too close to tell if one is within that margin. Signs are counted likewise. A percentage is null where the mean size is within the margin. Agreement between methods doesn't show that they're right.", "quantities": [{"quantity": "the energy of the equation, per molecule, in eV", "methods_and_checks": ["Plane-wave PAW DFT in VASP 6.6.1, at 0 K with no vibrations. rev-vdW-DF2 relaxed the structures, and r²SCAN+rVV10, optB88-vdW and BEEF-vdW are single points on those. These calculations missed our marks against measured monolayers, as their changes of work function are off by 69 to 87%, mostly too negative, and their energies are unchecked. A second, harder search of 55 random layers found a packing over 0.1 eV lower for 3 of them, by up to 0.3 eV (16%). It moved their changes of work function, which depend strongly on the packing, by about 0.14 eV (12%) on average, and by up to 1.6 eV."], "members": [{"member": "R–COOH → RCOO* + H*", "rev-vdW-DF2": -3.22, "r²SCAN+rVV10": -3.49, "optB88-vdW": -3.43, "BEEF-vdW": -3.04}, {"member": "R–PO(OH)₂ → RPO₃H* + H*", "note": "Protons moved as it relaxed. In each cell the molecules have given 3 to the face, where by the equation they give 2. The values are of the relaxed structure.", "rev-vdW-DF2": -4.41, "r²SCAN+rVV10": -4.77, "optB88-vdW": -4.64, "BEEF-vdW": -4.03}, {"member": "R–SH → RS* + H*", "rev-vdW-DF2": -2.8, "r²SCAN+rVV10": -3.01, "optB88-vdW": -2.94, "BEEF-vdW": -2.53}], "agreement": {"margin": 0.1, "all methods": {"on_each_member's_sign": {"agree": 3, "disagree": 0}, "on_each_pair's_order": {"agree": 3, "disagree": 0}}, "r²SCAN+rVV10 against rev-vdW-DF2": {"on_each_member's_sign": {"agree": 3, "disagree": 0}, "on_each_pair's_order": {"agree": 3, "disagree": 0}, "mean_difference": -0.28, "mean_absolute_difference_as_percent_of_the_mean_size": 8.1, "mean_absolute_difference_in_changes_between_members_as_percent_of_their_mean_size": 9.3}, "optB88-vdW against rev-vdW-DF2": {"on_each_member's_sign": {"agree": 3, "disagree": 0}, "on_each_pair's_order": {"agree": 3, "disagree": 0}, "mean_difference": -0.193, "mean_absolute_difference_as_percent_of_the_mean_size": 5.6, "mean_absolute_difference_in_changes_between_members_as_percent_of_their_mean_size": 5.6}, "BEEF-vdW against rev-vdW-DF2": {"on_each_member's_sign": {"agree": 3, "disagree": 0}, "on_each_pair's_order": {"agree": 3, "disagree": 0}, "mean_difference": 0.277, "mean_absolute_difference_as_percent_of_the_mean_size": 8.0, "mean_absolute_difference_in_changes_between_members_as_percent_of_their_mean_size": 12.4}}}, {"quantity": "the change of work function, in eV", "methods_and_checks": ["Plane-wave PAW DFT in VASP 6.6.1, at 0 K with no vibrations. rev-vdW-DF2 relaxed the structures, and r²SCAN+rVV10, optB88-vdW and BEEF-vdW are single points on those. These calculations missed our marks against measured monolayers, as their changes of work function are off by 69 to 87%, mostly too negative, and their energies are unchecked. A second, harder search of 55 random layers found a packing over 0.1 eV lower for 3 of them, by up to 0.3 eV (16%). It moved their changes of work function, which depend strongly on the packing, by about 0.14 eV (12%) on average, and by up to 1.6 eV."], "members": [{"member": "R–COOH → RCOO* + H*", "rev-vdW-DF2": -0.95, "r²SCAN+rVV10": -0.9, "optB88-vdW": -0.93, "BEEF-vdW": -0.8}, {"member": "R–PO(OH)₂ → RPO₃H* + H*", "note": "Protons moved as it relaxed. In each cell the molecules have given 3 to the face, where by the equation they give 2. The values are of the relaxed structure.", "rev-vdW-DF2": 0.41, "r²SCAN+rVV10": 0.53, "optB88-vdW": 0.44, "BEEF-vdW": 0.6}, {"member": "R–SH → RS* + H*", "rev-vdW-DF2": -0.91, "r²SCAN+rVV10": -0.85, "optB88-vdW": -0.9, "BEEF-vdW": -0.78}], "agreement": {"margin": 0.3, "all methods": {"on_each_member's_sign": {"agree": 3, "disagree": 0}, "on_each_pair's_order": {"agree": 2, "disagree": 0, "too_close_to_tell": 1}}, "r²SCAN+rVV10 against rev-vdW-DF2": {"on_each_member's_sign": {"agree": 3, "disagree": 0}, "on_each_pair's_order": {"agree": 2, "disagree": 0, "too_close_to_tell": 1}, "mean_difference": 0.0767, "mean_absolute_difference_as_percent_of_the_mean_size": 10.1, "mean_absolute_difference_in_changes_between_members_as_percent_of_their_mean_size": 5.1}, "optB88-vdW against rev-vdW-DF2": {"on_each_member's_sign": {"agree": 3, "disagree": 0}, "on_each_pair's_order": {"agree": 2, "disagree": 0, "too_close_to_tell": 1}, "mean_difference": 0.02, "mean_absolute_difference_as_percent_of_the_mean_size": 2.6, "mean_absolute_difference_in_changes_between_members_as_percent_of_their_mean_size": 1.5}, "BEEF-vdW against rev-vdW-DF2": {"on_each_member's_sign": {"agree": 3, "disagree": 0}, "on_each_pair's_order": {"agree": 2, "disagree": 0, "too_close_to_tell": 1}, "mean_difference": 0.157, "mean_absolute_difference_as_percent_of_the_mean_size": 20.7, "mean_absolute_difference_in_changes_between_members_as_percent_of_their_mean_size": 4.4}}}]}